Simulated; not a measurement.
{"material": "P-62m TaN(11-20) on P3₁21 Te(10-10)", "family": "metals on semiconductors and insulators", "design": {"substrate": "Te", "film": "TaN", "fit": 1}, "method": "One abrupt interface between two stoichiometric slabs in vacuum, at 0 K, with the film strained to the substrate. Indices are on the axes of each space group's standard setting. Each crystal was relaxed beforehand in r²SCAN+rVV10 in VASP. The learned potential PET-MAD ranked its faces and endings, and with D3 chose the arrangement, and but for magnetic metals and some other magnets set the film's thinning and inner displacements and each slab's far face, which DFT holds as they are. r²SCAN+rVV10 in our DFT code (PAW, 480 eV, dipole correction) relaxed up to 6 Å on each side of the interface, and the same atoms of each slab alone, for up to three pairs of endings. The values are those of the pair with the highest work of separation less the cost of its two cuts, which is the potential's less what the bare slabs gain in DFT. That pair's bare film is then compared, by its shape, with a table, made once beforehand, of the substrates that this library's calculations relaxed for the same cut of its face. Here the most like of them lies clearly above the lowest in a cell that tiles this one, of those with no more paired anions. So the film is also started from that lowest slab, strained to fit, and relaxed and run in the same way as the search's. It ends 0.29 J/m² lower, so the work of separation, the film's bare levels and the dipole are that film's. Band edges are those of the unstrained bulk crystals in HSE06, plus any spin–orbit shift, lined up by the atoms' potentials in each slab's middle, and followed to the interface along any field there. The spin–orbit shifts of Te are HSE06's own, on that build. They're how far the whole zone's edges move, against the mean potential, when the coupling is turned on.", "check_against_measurements": {"summary": "The barriers were compared with published measurements on 249 pairs, whatever face was measured and with a pair's two barriers related by its measured gap, and were 0.45 eV off for electrons and 0.53 for holes (root mean square), with the largest misses on wide gaps. Their differences between two substrates under one metal beat predicting none, though for electrons only narrowly without the gaps of over 5 eV, but those between two metals on one substrate didn't: they were 0.44 eV off against 0.38, though 70% of those measured at 0.2 eV or more had the right sign. The works were compared with those of 62 pairs, mostly from liquid drops on ceramics or glass and then raised by 28% (the median by which the solid metals' calculated surface energies exceed their liquids' measured surface tensions), and were 0.76 J/m² too high on average, most of all on nitrides, SiC and diamond, and their differences were worse than predicting none (1.04 against 0.54 J/m²). The dipole is unchecked. Where two metals' barriers were calculated to differ by 0.65 eV or more, the measured difference was typically a third of that, so a ranking of metals is the calculation's, and may not hold in real contacts. The 25 electron barriers that were calculated at 0.6 eV or less, with 1.5 eV or more for holes, were 0.5 eV too low on average. About a fifth of the library was added after this comparison: most of its magnets, ordered alloys and semimetals, every crystal of over 24 atoms, and those with Pr, Nd or a noble gas. Eleven electron barriers with those metals, seven of them Cr's, were then 0.77 eV off, or 0.43 without Cr on BN, which was 2.2 eV too low. Three more were stopped unfinished.", "properties": {"electron barrier": {"bar": "missed, with an error in a change of substrate of 0.63 eV, against a bar of 0.40 and 1.31 for predicting no change", "least_change_taken_as_resolved": "0.65 eV"}, "hole barrier": {"bar": "missed, with an error in a change of substrate of 0.80 eV, against a bar of 0.40 and 1.71 for predicting no change", "least_change_taken_as_resolved": "0.8 eV"}}, "failed": {"a barrier's change between two metals on one substrate": "an error of 0.44 eV, against a bar of 0.40 and 0.38 for predicting no change", "work of separation": "an error in a change of 1.04 J/m², against a bar of 0.45 and 0.54 for predicting no change"}}, "known_limit": "Against measurements of liquid metals on crystals with a gap, this method's works of separation did worse than predicting no change. They are those of ideal, clean faces, and can be many times the measured ones, above all on diamond, SiC and nitrides.", "warnings": ["Nothing tests how far the two crystals would react in time, or whether this interface could be grown. Other faces, endings or oxygen contents can give very different values."], "caution": "Some of these results are doubtful; see the notes after them.", "substrate": {"formula": "Te", "space_group": "P3_121", "lattice_lengths_A": [4.467, 4.467, 5.95], "face": "(10-10)", "cells_in_the_ending": 1, "outer_planes_before_relaxing": "Te, Te at 1.0 Å, Te at 2.1 Å", "hse06_gap_eV": 0.36, "r2scan_rvv10_gap_without_spin_orbit_coupling_eV": 0.34, "spin_orbit_coupling_included": true, "bare_ionisation_energy_eV": 4.67, "bare_electron_affinity_eV": 4.31}, "film": {"formula": "TaN", "space_group": "P-62m", "lattice_lengths_A": [5.193, 5.193, 2.905], "face": "(11-20)", "cells_in_the_ending": 1, "outer_planes_before_relaxing": "N₂, N at 0.5 Å, Ta₃ at 1.0 Å, N₂ at 2.6 Å", "on_the_relaxed_bare_face": "each element's outermost atom lies at a depth of 0.0 Å for N and 0.6 Å for Ta", "note": "The lattice lengths are the unstrained crystal's, and the bare levels the strained film's.", "bare_work_function_eV": 5.12}, "fit": "2 cells of TaN(11-20) on 2 of Te(10-10), with [0001] along [0001], in 53.2 Å² and 96 atoms; the film is strained by +2.4% and −0.7% in the plane and −0.2% along its normal", "values": {"electron_barrier_eV": null, "hole_barrier_eV": null, "work_of_separation_J_per_m2": null, "shortest_distance_across_A": 2.99, "interface_dipole_eV": null}, "standard_errors": {"electron_barrier_eV": null, "hole_barrier_eV": null, "interface_dipole_eV": null}, "definitions": {"electron_barrier_eV": "The substrate's conduction edge less the Fermi level.", "hole_barrier_eV": "The Fermi level less the substrate's valence edge.", "work_of_separation_J_per_m2": "The energy to part the interface into two relaxed slabs, with the film still strained.", "shortest_distance_across_A": "The shortest distance between an atom of the substrate and one of the film.", "interface_dipole_eV": "How far joining raises the film's levels against the substrate's, from where a common vacuum level puts them.", "standard_errors": "Rough allowances for tied endings, a field in a slab, charge in r²SCAN's bands or a semimetal's gap on the k-mesh. They aren't statistical, and leave out the method's own error."}, "search": ["Te ends, before relaxing and in one cell of its face, in Te, Te at 1.0 Å, Te at 2.1 Å", "TaN ends, before relaxing and in one cell of its face, in N₂, N at 0.5 Å, Ta₃ at 1.0 Å, N₂ at 2.6 Å"], "other_endings": [], "bonding": "shortest distance across 2.99 Å (N–Te, the film's atom first); contacts within 1.17 times their covalent radii and 0.7 Å of both atoms' shortest: Ta–Te 3.8 per nm² at 3.50–3.52 Å", "structure": {"cell_A": [[0.0, 5.95, 0.0], [-8.933, 0.0, 0.0], [0.0, 0.0, 50.4]], "symbols": "Te Te Te Te Te Te Te Te Te Te Te Te Te Te Te Te Te Te Te Te Te Te Te Te Te Te Te Te Te Te Te Te Te Te Te Te Ta Ta Ta N N N Ta Ta Ta N N N Ta Ta Ta N N N Ta Ta Ta N N N Ta Ta Ta N N N Ta Ta Ta N N N Ta Ta Ta N N N Ta Ta Ta N N N Ta Ta Ta N N N Ta Ta Ta N N N", "substrate_atoms": 36, "positions_from_the_learned_potential_A": [[-1.72, 5.84, 7.6], [-3.4, 1.9, 8.51], [-1.65, 3.88, 9.62], [-3.89, 5.94, 11.52], [-1.18, 1.98, 12.53], [-3.87, 3.97, 13.56], [-1.64, 0.0, 15.37], [-3.42, 1.98, 16.4], [-1.64, 3.97, 17.43], [-3.87, 0.0, 19.24], [-1.18, 1.98, 20.27], [-3.87, 3.97, 21.29], [-1.64, 0.0, 23.11], [-3.42, 1.98, 24.14], [-1.66, 3.97, 25.16], [-3.93, 0.04, 27.1], [-1.2, 2.09, 28.08], [-4.04, 4.02, 29.09], [-6.18, 5.84, 7.6], [-7.86, 1.9, 8.51], [-6.12, 3.88, 9.62], [-8.36, 5.94, 11.52], [-5.65, 1.98, 12.53], [-8.34, 3.97, 13.56], [-6.11, 0.0, 15.37], [-7.88, 1.98, 16.4], [-6.11, 3.97, 17.43], [-8.34, 0.0, 19.24], [-5.65, 1.98, 20.27], [-8.34, 3.97, 21.29], [-6.11, 0.0, 23.11], [-7.88, 1.98, 24.14], [-6.14, 3.98, 25.17], [-8.42, 0.12, 26.98], [-5.7, 1.97, 28.18], [-8.39, 4.09, 28.97], [-8.81, 2.76, 42.8], [-5.88, 4.25, 42.46], [-2.94, 4.26, 42.33], [-4.43, 2.77, 42.57], [-7.24, 2.76, 41.6], [-1.46, 2.77, 41.63], [-4.32, 2.76, 40.17], [-1.35, 4.25, 40.02], [-7.32, 4.25, 40.01], [-8.8, 2.77, 39.46], [-2.63, 2.76, 39.06], [-6.04, 2.76, 39.06], [-8.8, 2.77, 37.46], [-5.83, 4.25, 37.45], [-2.84, 4.25, 37.46], [-4.34, 2.77, 36.91], [-7.06, 2.75, 36.44], [-1.61, 2.78, 36.44], [-4.34, 2.77, 34.82], [-1.34, 4.26, 34.89], [-7.33, 4.25, 34.88], [-8.8, 2.77, 34.27], [-2.53, 2.78, 33.91], [-6.15, 2.76, 33.9], [-8.8, 2.78, 32.23], [-5.89, 4.26, 32.28], [-2.76, 4.26, 32.28], [-4.33, 2.76, 32.01], [-7.03, 2.76, 31.38], [-1.64, 2.75, 31.4], [-8.81, 5.74, 42.8], [-5.88, 1.28, 42.46], [-2.94, 1.28, 42.33], [-4.43, 5.75, 42.57], [-7.24, 5.74, 41.6], [-1.46, 5.74, 41.63], [-4.32, 5.74, 40.17], [-1.35, 1.28, 40.02], [-7.32, 1.28, 40.01], [-8.8, 5.74, 39.46], [-2.63, 5.74, 39.06], [-6.04, 5.74, 39.06], [-8.8, 5.74, 37.46], [-5.83, 1.28, 37.45], [-2.84, 1.28, 37.46], [-4.34, 5.74, 36.91], [-7.06, 5.73, 36.44], [-1.61, 5.76, 36.44], [-4.34, 5.74, 34.8], [-1.34, 1.29, 34.89], [-7.33, 1.27, 34.88], [-8.8, 5.74, 34.25], [-2.52, 5.74, 33.91], [-6.16, 5.73, 33.9], [-8.8, 5.72, 32.2], [-5.89, 1.28, 32.28], [-2.77, 1.28, 32.31], [-4.33, 5.76, 32.07], [-7.02, 5.74, 31.37], [-1.65, 5.76, 31.38]], "relaxed_positions_A": [[-1.72, 5.84, 7.6], [-3.4, 1.9, 8.51], [-1.65, 3.88, 9.62], [-3.89, 5.94, 11.52], [-1.18, 1.98, 12.53], [-3.87, 3.97, 13.56], [-1.64, 0.0, 15.37], [-3.42, 1.98, 16.4], [-1.64, 3.97, 17.43], [-3.87, 0.0, 19.24], [-1.18, 1.98, 20.27], [-3.87, 3.97, 21.29], [-1.64, 0.0, 23.11], [-3.42, 1.98, 24.14], [-1.64, 3.96, 25.17], [-3.93, 0.0, 26.95], [-1.25, 2.04, 28.05], [-4.06, 4.01, 28.97], [-6.18, 5.84, 7.6], [-7.86, 1.9, 8.51], [-6.12, 3.88, 9.62], [-8.36, 5.94, 11.52], [-5.65, 1.98, 12.53], [-8.34, 3.97, 13.56], [-6.11, 0.0, 15.37], [-7.88, 1.98, 16.4], [-6.11, 3.97, 17.43], [-8.34, 0.0, 19.24], [-5.65, 1.98, 20.27], [-8.34, 3.97, 21.29], [-6.11, 0.0, 23.11], [-7.88, 1.98, 24.14], [-6.12, 3.97, 25.16], [-8.43, 0.07, 27.02], [-5.71, 1.95, 28.02], [-8.38, 3.99, 29.0], [-8.8, 2.76, 42.82], [-5.87, 4.25, 42.48], [-2.93, 4.25, 42.34], [-4.42, 2.77, 42.59], [-7.23, 2.76, 41.62], [-1.46, 2.76, 41.64], [-4.32, 2.76, 40.19], [-1.34, 4.25, 40.04], [-7.31, 4.25, 40.02], [-8.8, 2.76, 39.47], [-2.62, 2.76, 39.07], [-6.04, 2.76, 39.08], [-8.79, 2.76, 37.48], [-5.82, 4.25, 37.47], [-2.84, 4.25, 37.47], [-4.33, 2.76, 36.92], [-7.05, 2.75, 36.45], [-1.6, 2.78, 36.45], [-4.33, 2.76, 34.87], [-1.35, 4.26, 34.88], [-7.3, 4.25, 34.88], [-8.79, 2.76, 34.33], [-2.58, 2.77, 33.89], [-6.08, 2.76, 33.88], [-8.79, 2.78, 32.28], [-5.86, 4.25, 32.22], [-2.78, 4.26, 32.23], [-4.32, 2.75, 31.78], [-7.04, 2.76, 31.38], [-1.6, 2.75, 31.4], [-8.8, 5.74, 42.82], [-5.87, 1.28, 42.48], [-2.93, 1.28, 42.34], [-4.42, 5.74, 42.59], [-7.23, 5.74, 41.62], [-1.46, 5.74, 41.64], [-4.32, 5.73, 40.19], [-1.34, 1.28, 40.04], [-7.31, 1.28, 40.02], [-8.8, 5.74, 39.47], [-2.62, 5.74, 39.07], [-6.04, 5.74, 39.08], [-8.79, 5.74, 37.48], [-5.82, 1.28, 37.47], [-2.84, 1.28, 37.47], [-4.33, 5.74, 36.92], [-7.05, 5.72, 36.45], [-1.6, 5.76, 36.45], [-4.33, 5.74, 34.87], [-1.35, 1.28, 34.89], [-7.3, 1.27, 34.88], [-8.79, 5.74, 34.32], [-2.57, 5.74, 33.89], [-6.08, 5.74, 33.88], [-8.79, 5.72, 32.26], [-5.86, 1.27, 32.22], [-2.79, 1.28, 32.24], [-4.32, 5.75, 31.8], [-7.04, 5.74, 31.37], [-1.61, 5.75, 31.39]], "largest_force_eV_per_A": 0.074}, "notes_on_the_results": {"warnings": ["The Fermi level has reached r²SCAN's own valence band, whose carriers hold it back, so the barriers are less sure. The edges are read just behind the relaxed atoms.", "Alone, the slab of TaN has rearranged, moving an atom of Ta by 1.5 Å. Its bare levels are that slab's, and the work is measured against it.", "The joined cell is the search's own, and wasn't started again from the lower bare film, so it may not be the lowest. A lower one would have a higher work, and could have another line-up and dipole.", "The comparison with measurements had each search's own bare slabs and joined cell, so it doesn't test a work that is found this way.", "The comparison with measurements had no search of the whole zone, and took every spin–orbit shift from r²SCAN, so it doesn't test how the edges of Te are found here."], "why_null": "Values of work_of_separation_J_per_m2, electron_barrier_eV, hole_barrier_eV and interface_dipole_eV that aren't known to be sound are left out."}, "run_times": ["structure search with the learned potential PET-MAD and D3 (96 atoms): 153 s on 16 vCPUs (Intel Xeon).", "r²SCAN+rVV10 potentials and edges of a bulk crystal in our DFT code (3 atoms): 4 s on 16 vCPUs (AMD EPYC).", "HSE06 band edges of a bulk crystal in our DFT code (3 atoms): 7 s on 16 vCPUs (AMD EPYC).", "r²SCAN+rVV10 relaxation of a slab in our DFT code, 3 runs (36 to 96 atoms): 63 to 760 s each on 16 vCPUs (Intel Xeon).", "r²SCAN+rVV10 single point of a slab in our DFT code, 3 runs (36 to 96 atoms): 64 to 486 s each on 16 vCPUs (Intel Xeon).", "r²SCAN+rVV10 relaxation of the film that starts from the table's slab in our DFT code (60 atoms): 99 s on 16 vCPUs (Intel Xeon).", "r²SCAN+rVV10 single point of the film that starts from the table's slab in our DFT code (60 atoms): 62 s on 16 vCPUs (Intel Xeon).", "HSE06 band edges of Te, at listed points and over the zone, in our DFT code (3 atoms): 18 s on 16 vCPUs (AMD EPYC).", "HSE06 band edges of Te over the zone, without and with spin–orbit coupling, each started from r²SCAN, in our DFT code (3 atoms): 130 s on 16 vCPUs (Intel Xeon)."]}